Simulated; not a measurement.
{"reaction": "Mo(N(CH3)2)4 + Si2H6 → Mo(N(CH3)2)3(SiH3) + SiH3N(CH3)2", "what": "Silylation in the gas: N(CH3)2 on Mo changes places with SiH3 on the Si of Si2H6.", "about": "One reaction of two uncharged molecules in the gas. The first is a precursor for atomic layer or chemical vapour deposition, a fragment of one or the product of its earlier exchanges, and the other a co-reactant, etchant, by-product or radical that it may meet. Such reactions run where doses overlap, and are only analogues of those on a surface. The reaction was listed by rule, so the same pair may react faster in another way, and its molecules may never have been made. Each is taken as a monomer, though some, such as BH3 and many of Al's, dimerise. Formulas show which atoms are joined, and no multiple bonds.", "method": {"program": "PySCF 2.15.1, in Gaussian basis sets with density fitting. Elements beyond Kr have scalar-relativistic core potentials, and lighter ones no relativity.", "search": "The learned potential OrbMol-v2 searched each molecule's shapes, conformers and spins. It sought the path from random guesses with the bonds half made, and by drawing the free molecules together, and followed each saddle down on both sides. Isomers of one complex are taken to interconvert freely.", "structures": "The lowest few forms of each molecule and the lowest path's saddles were relaxed in ωB97X-D3(BJ), in def2-TZVP with def2-SVP on C and H. So were that path's intermediates, and the reactants' complex and the deepest one where the potential binds them by over 34 kJ/mol, in one whole spin. That functional also gave the harmonic vibrations (by finite differences), the dipoles, the Mayer bond orders and the Hirshfeld charges, whose free atoms are spherical, spin-restricted Hartree–Fock ones. A structure that is marked as repeated is ωB97X-V's instead, as are its vibrations.", "energies": "Single points on those structures in def2-TZVPD, with no counterpoise correction. ωB97M-V is the main method, and each molecule has the spin that is lowest in it. Open shells are unrestricted, and so is a singlet saddle, pair's complex or molecule with a partly filled d shell, where ωB97X-D3(BJ) finds that lower. Those states were tested for stability only in that functional, from which the others start. The d⁰ molecules of Cr, Ru and Os were tested too, unless a doubt says otherwise, but are taken as open shells only where all four functionals prefer that by 8 kJ/mol or more, since exact exchange favours it. Other singlet molecules are restricted and untested. r²SCAN has no exact exchange, and usually puts barriers too low. Spin–orbit coupling is left out, but for the levels of free O, OH and halogen atoms, which are from separate first-order PBE0 runs in our DFT code.", "thermal_terms": "Ideal gases at 1 bar, of rigid rotors with unscaled harmonic vibrations, each in one conformer. The entropy of modes under about 100 cm⁻¹ is damped by Grimme's formula. All the methods share these terms.", "rates": "Transition-state theory from the free reactants over each saddle, with Eckart's tunnelling. That is in series with their meeting, as hard spheres 5 Å across, and with the products' parting, by detailed balance with such a meeting (or for a single product, with its falling apart at kT/h). They're forward rates, in the limit of high pressure, with any complex in a steady state. An error of 10 kJ/mol changes one eightfold at 300 °C. The shared entropies' error can be tenfold too, and isn't in the spread."}, "known_errors": ["Against measurements on small molecules, ωB97M-V missed three of our five marks. Its reaction enthalpies are off by 7 kJ/mol on average (8%) in 27 cases with no transition metal, which passed, and by 20 (24%) in 14 with one, which missed. Its 16 rates of abstraction are off threefold on average, which passed. Its 12 other rates are off twentyfold, and their changes between like cases by 106%, which missed. The worst are its only two of transition metals: Ti(NMe2)4 with NH3 is ten million times too slow, for no known reason, and Fe(CO)4 with H2, which changes spin, 20,000 times too fast. Its 20 activation energies are off by 7 kJ/mol (42%), which missed. In that order CCSD(T), which lacks that Ti case, is off by 6%, 16%, elevenfold, eightfold and 21%. Four more cases have no calculated rate. Nearly all the rates are of silanes and germanes, and none is of Mo, W, Ru, Rh or Ir, nor of an exchange between centres, a silylation, an addition to an oxo or a transfer of O.", "In 47 random cases with a rate, most of them small, a separate search from other random starts gave one over ten times higher in 1 (2%), by 300,000 times, and over ten times lower in 2.", "DFT refines only the potential's lowest saddle for a stage, unless that fails. "], "molecules": {"Mo(N(CH3)2)4": {"spin": "singlet", "reacting_bonds": ["Mo–N 1.93 Å, order 0.96"], "charges_e": ["Mo +0.64"], "dipole_D": 0.0, "symmetry_number": 4}, "Si2H6": {"spin": "singlet", "reacting_bonds": ["Si–Si 2.33 Å, order 0.95"], "charges_e": ["Si +0.20"], "dipole_D": 0.0, "symmetry_number": 6}, "Mo(N(CH3)2)3(SiH3)": {"spin": "triplet", "other_spins_over_it_kJ_mol": {"singlet": {"ωB97M-V": 0.9, "PW6B95-D3(BJ)": -5.1, "PBE0-D3(BJ)": 3.4, "r²SCAN-D4": 5.7}}, "reacting_bonds": ["Mo–Si 2.48 Å, order 0.99"], "charges_e": ["Mo +0.58"], "dipole_D": 3.57, "symmetry_number": 3}, "SiH3N(CH3)2": {"spin": "singlet", "reacting_bonds": ["Si–N 1.72 Å, order 1.11"], "charges_e": ["Si +0.34"], "dipole_D": 1.06, "symmetry_number": 1}}, "reaction_enthalpy_at_298_K_kJ_mol": {"ωB97M-V": 4.3, "PW6B95-D3(BJ)": 10.8, "PBE0-D3(BJ)": 6.2, "r²SCAN-D4": 1.9, "range": "8.9 kJ/mol, of values near zero", "signs": "too near zero to tell"}, "of_which_zero_point_kJ_mol": 0.4, "reaction_entropy_at_298_K_J_mol_K": 53.6, "ωB97M-V_reaction_free_energy_at_1_bar_kJ_mol": {"100 °C": -15.5, "200 °C": -20.5, "300 °C": -25.3, "400 °C": -30.1}, "paths": [{"whole_spin": "singlet", "tries": 224, "path": "The lowest that one search found. A lower one may exist.", "another_search": "Those tries were in two searches, of which the other gave a path that DFT didn't confirm whole.", "stages": [{"saddle_between": "the reactants' complex and the products' complex, by descents in DFT", "imaginary_mode_cm-1": "172i", "enthalpy_over_the_free_reactants_at_298_K_kJ_mol": {"ωB97M-V": 62.6, "PW6B95-D3(BJ)": 46.4, "PBE0-D3(BJ)": 64.2, "r²SCAN-D4": 58.3, "range": "17.8 kJ/mol, 31% of their mean size", "signs": "agree"}, "of_which_zero_point_kJ_mol": 16.8, "entropy_at_298_K_J_mol_K": -211.1, "parting": ["Mo–N 2.24 Å, order 0.32", "Si–Si 2.43 Å, order 0.74"], "forming": ["Mo–Si 2.91 Å, order 0.36", "Si–N 1.91 Å, order 0.66"], "other_bonds_between_the_two": ["Mo–Si 2.59 Å, order 0.42", "Mo–H 2.11 Å, order 0.24"], "charge_on_the_first_reactants_atoms_e": 0.21, "structure_Å": "Mo 0.00 0.00 0.00; C -0.59 -2.68 -1.31; H -0.13 -3.02 -0.38; H -0.06 -3.15 -2.16; H -1.64 -3.04 -1.33; N -0.52 -1.23 -1.43; C -1.18 -0.79 -2.65; H -0.72 -1.27 -3.53; H -2.26 -1.05 -2.64; H -1.09 0.30 -2.77; C 1.45 1.96 -1.74; H 2.37 1.76 -2.32; H 1.43 3.04 -1.52; H 0.59 1.70 -2.36; N 1.45 1.17 -0.51; C 2.63 1.44 0.29; H 2.59 0.89 1.23; H 2.72 2.52 0.52; H 3.55 1.15 -0.26; C 2.32 -1.79 0.32; H 2.23 -2.88 0.18; H 2.48 -1.33 -0.67; H 3.21 -1.61 0.95; N 1.12 -1.24 0.94; C 0.91 -1.82 2.25; H 1.78 -1.63 2.91; H 0.02 -1.39 2.72; H 0.77 -2.92 2.19; C -0.14 2.77 1.56; H 0.83 2.78 2.08; H -0.82 3.48 2.07; H 0.02 3.12 0.53; N -0.72 1.42 1.56; C -1.01 1.04 2.94; H -0.08 0.96 3.53; H -1.51 0.06 2.98; H -1.67 1.78 3.43; Si -2.20 1.32 0.35; H -1.21 1.50 -0.84; H -2.77 2.60 0.90; H -3.41 0.99 -0.52; Si -2.60 -1.03 0.82; H -3.69 -0.72 1.80; H -1.83 -2.14 1.48; H -3.25 -1.58 -0.39"}]}, {"whole_spin": "triplet", "tries": 224, "path": "The lowest found. A lower one may exist.", "stages": [{"repeated": "So it was repeated in ωB97X-V, which gave any structure and vibrations here. ", "saddle_between": "the reactants' complex and the products' complex, by descents on the potential, whose saddle is like this one", "imaginary_mode_cm-1": "302i", "enthalpy_over_the_free_reactants_at_298_K_kJ_mol": {"ωB97M-V": 100.2, "PW6B95-D3(BJ)": 89.9, "PBE0-D3(BJ)": 93.9, "r²SCAN-D4": 92.4, "range": "10.3 kJ/mol, 11% of their mean size", "signs": "agree"}, "of_which_zero_point_kJ_mol": 10.5, "entropy_at_298_K_J_mol_K": -191.5, "parting": ["Mo–N 2.14 Å, order 0.46", "Si–Si 2.56 Å, order 0.70"], "forming": ["Mo–Si 2.96 Å, order 0.37", "Si–N 1.93 Å, order 0.63"], "other_bonds_between_the_two": ["Mo–Si 3.16 Å, order 0.17"], "charge_on_the_first_reactants_atoms_e": 0.26, "spin_on_them": 1.93, "structure_Å": "Mo 0.00 0.00 0.00; C -1.15 -0.72 -2.72; H -0.09 -0.88 -2.95; H -1.57 -0.06 -3.50; H -1.66 -1.70 -2.78; N -1.33 -0.10 -1.41; C -2.74 0.21 -1.19; H -3.11 0.93 -1.95; H -3.36 -0.71 -1.27; H -2.89 0.65 -0.19; C 1.70 1.61 -1.81; H 2.67 2.05 -2.12; H 0.92 2.39 -1.86; H 1.44 0.81 -2.53; N 1.81 1.06 -0.45; C 2.24 2.12 0.47; H 2.23 1.75 1.51; H 1.56 2.99 0.40; H 3.27 2.45 0.22; C 0.45 -2.30 1.96; H -0.09 -3.22 1.66; H 1.45 -2.32 1.51; H 0.58 -2.32 3.06; N -0.29 -1.10 1.58; C -1.52 -0.99 2.36; H -1.29 -0.88 3.44; H -2.12 -0.13 2.04; H -2.13 -1.90 2.25; C -1.29 2.79 0.04; H -0.59 3.65 0.08; H -2.27 3.16 0.40; H -1.42 2.51 -1.02; N -0.82 1.66 0.82; C -0.60 2.06 2.20; H 0.04 2.96 2.28; H -0.12 1.26 2.77; H -1.56 2.31 2.71; Si 3.11 -0.37 -0.44; H 4.12 0.62 -0.98; H 3.87 -1.59 -0.94; H 3.21 -0.51 1.04; Si 1.52 -2.23 -1.21; H 2.24 -3.31 -0.48; H 1.88 -2.33 -2.66; H 0.07 -2.62 -1.14"}]}], "rates": {"whole_spin": "singlet", "caution": "Some of these results are doubtful; see the notes after them.", "°C": [100, 200, 300, 400], "log10_rate_constant_cm3_per_molecule_and_s": {"ωB97M-V": [-26.1, -23.9, -22.4, -21.4], "PW6B95-D3(BJ)": [-23.8, -22.1, -21.0, -20.1], "PBE0-D3(BJ)": [-26.3, -24.1, -22.6, -21.5], "r²SCAN-D4": [-25.5, -23.4, -22.0, -21.0], "range": [2.5, 2.0, 1.6, 1.4]}, "ωB97M-V_log10_chance_per_collision": [-16.6, -14.4, -13.0, -12.0], "ωB97M-V_limited_at_300_°C_by": "a saddle", "ωB97M-V_tunnelling_factor_at_the_highest_saddle": [1.0, 1.0, 1.0, 1.0], "notes_on_the_results": {"caution": ["The other search's path has no rate, and may lie lower, so the real rate may be far higher than the one given."]}}, "doubts": ["Some of these results are doubtful; see the notes after them."], "notes_on_the_results": {"doubts": ["Mo(N(CH3)2)3(SiH3) is lower as a singlet in PW6B95-D3(BJ) (5 kJ/mol), but every method's values are for the triplet.", "The rate is the singlet path's, which the products in their lowest spins can reach only by a change of spin. That crossing wasn't calculated, and can make it far slower, unless they can first form in that spin at little cost.", "The other search's path has no rate, and may lie lower, so the real rate may be far higher than the one given."]}, "run_times": ["search over shapes, conformers and spins, with the learned potential OrbMol-v2, 2 runs (32 to 37 atoms): 236 to 246 s each on 16 vCPUs (AMD EPYC).", "ωB97X-D3(BJ) relaxations and vibrations, and single points in four functionals, in PySCF, 2 runs (32 to 37 atoms): 7,209 to 9,004 s each on 16 vCPUs (AMD EPYC).", "search over shapes, conformers and spins, with the learned potential OrbMol-v2, 2 runs (8 to 13 atoms): 16 to 20 s each on 4 vCPUs (AMD EPYC, Intel Xeon).", "ωB97X-D3(BJ) relaxations and vibrations, and single points in four functionals, in PySCF, 2 runs (8 to 13 atoms): 60 to 245 s each on 4 vCPUs (AMD EPYC).", "search for a reaction's path, with the learned potential OrbMol-v2, 2 runs (45 atoms): 2,914 to 4,690 s each on 16 vCPUs (AMD EPYC).", "a saddle search in PySCF, with no result as it passed its time limit: 60,004 s on 32 vCPUs (Intel Xeon).", "a saddle search in PySCF, with no result as it passed its time limit: 60,004 s on 60 vCPUs (AMD EPYC).", "ωB97X-D3(BJ) relaxation of a complex, its vibrations, and single points in four functionals, in PySCF, 2 runs (45 atoms): 10,568 to 11,214 s each on 32 vCPUs (AMD EPYC).", "ωB97X-V relaxation of a complex, its vibrations, and single points in four functionals, in PySCF, 2 runs (45 atoms): 19,039 to 19,240 s each on 32 vCPUs (AMD EPYC, Intel Xeon).", "search for a reaction's path, with the learned potential OrbMol-v2, 2 runs (45 atoms): 2,552 to 4,186 s each on 32 vCPUs (AMD EPYC).", "ωB97X-D3(BJ) saddle search and vibrations, and single points in four functionals, in PySCF, 2 runs (45 atoms): 17,837 to 30,025 s each on 32 vCPUs (AMD EPYC).", "ωB97X-V saddle search and vibrations, and single points in four functionals, in PySCF (45 atoms): 27,713 s on 32 vCPUs (AMD EPYC)."]}